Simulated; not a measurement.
{"series": "Local modes of Sc_Al–H_i in wurtzite AlN, by charge", "what_changes": "the charge", "about": "These values are gathered from the members' own records, and the series may have further members that aren't given here. A pair of members is compared in the methods that have both. The methods disagree on it if two put it in opposite orders, each by more than any stated margin, and it's otherwise too close to tell if one is within that margin. Signs are counted likewise. A percentage is null where the mean size is within the margin. Agreement between methods doesn't show that they're right.", "quantities": [{"quantity": "the harmonic wavenumber of the highest local vibrational mode of the defect's light atoms and their neighbours, in cm⁻¹", "methods_and_checks": ["Plane-wave PAW DFT in VASP, by finite displacements, in cells of 64 to 224 sites. Each method relaxes the defect itself, on one fixed lattice. A mode counts as local only outside the host's phonon bands, so a defect with none may still vibrate faster than one whose mode lies in a gap between them. Another method's value is for the mode that is highest in r²SCAN, though it may not be that method's own highest. It's r²SCAN's value times their ratio, which may be from a smaller cell or fewer k-points. A small v is a vacancy. For modes of H, r²SCAN passed a check against 43 measured lines, mostly stretches, in Si, Ge, III–V and II–VI compounds and oxides. Taking the anharmonic fundamental where one is given, it was 3.3% off on average and 12% at worst, and its changes between defects in one host were 15% off, with the right sign in all 61 that were over 3%. Ten of those stretches have only a harmonic value, which was 5% too high on average. With the same anharmonic shifts, HSE06 was about 4% off (mostly too high), PBEsol 6% (mostly too low) and RPBE 3%."], "members": [{"member": "-1", "note": "In r²SCAN it lies 97% above the host's phonon bands. The light atom with the largest share is H (98%), which is nearest to Al at 1.77 Å and Al at 1.78 Å.", "r²SCAN": 1768.0, "HSE06": 1769.0, "PBEsol": 1704.0, "RPBE": 1715.0}, {"member": "+1", "note": "In r²SCAN it lies 264% above the host's phonon bands. The light atom with the largest share is H (94%), which is nearest to N at 1.03 Å.", "r²SCAN": 3269.0, "HSE06": 3305.0, "PBEsol": 3074.0, "RPBE": 3163.0}], "agreement": {"margin": 10.0, "all methods": {"on_each_member's_sign": {"agree": 2, "disagree": 0}, "on_each_pair's_order": {"agree": 1, "disagree": 0}}, "HSE06 against r²SCAN": {"on_each_member's_sign": {"agree": 2, "disagree": 0}, "on_each_pair's_order": {"agree": 1, "disagree": 0}, "mean_difference": 18.5, "mean_absolute_difference_as_percent_of_the_mean_size": 0.7, "mean_absolute_difference_in_changes_between_members_as_percent_of_their_mean_size": 2.3}, "PBEsol against r²SCAN": {"on_each_member's_sign": {"agree": 2, "disagree": 0}, "on_each_pair's_order": {"agree": 1, "disagree": 0}, "mean_difference": -130.0, "mean_absolute_difference_as_percent_of_the_mean_size": 5.1, "mean_absolute_difference_in_changes_between_members_as_percent_of_their_mean_size": 8.7}, "RPBE against r²SCAN": {"on_each_member's_sign": {"agree": 2, "disagree": 0}, "on_each_pair's_order": {"agree": 1, "disagree": 0}, "mean_difference": -79.5, "mean_absolute_difference_as_percent_of_the_mean_size": 3.2, "mean_absolute_difference_in_changes_between_members_as_percent_of_their_mean_size": 3.5}}}]}